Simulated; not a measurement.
{"material": "R-3m CuInO₂(01-12) on Pbcm CaNb₂O₄(010)", "family": "junctions of semiconductors and insulators", "design": {"substrate": "CaNb2O4", "film": "CuInO2", "fit": 1}, "method": "One abrupt interface between two stoichiometric slabs in vacuum, at 0 K, with the film strained to the substrate. Indices are on the axes of each space group's standard setting. Each crystal was relaxed beforehand in r²SCAN+rVV10 in VASP. The learned potential PET-MAD ranked its faces and endings, and with D3 chose the arrangement, and but for magnetic metals and some other magnets set the film's thinning and inner displacements and each slab's far face, which DFT holds as they are. r²SCAN+rVV10 in our DFT code (PAW, 480 eV, dipole correction) relaxed up to 6 Å on each side of the interface, and the same atoms of each slab alone, for up to three pairs of endings. The values are those of the pair with the highest work of separation less the cost of its two cuts, which is the potential's less what the bare slabs gain in DFT. Band edges are those of the unstrained bulk crystals in HSE06, plus any spin–orbit shift from r²SCAN in VASP, lined up by the atoms' potentials in each slab's middle, and followed to the interface along any field there.", "check_against_measurements": {"summary": "The valence offsets were compared with published measurements on 103 pairs, whatever face was measured, and the conduction offsets on 40, many of them derived from measured gaps. They were 0.91 and 0.93 eV off (root mean square). Half of the valence offsets were within 0.38 eV, but 19 missed by over 1 eV, and the worst by 3.9 eV. Sorted afterwards, those with a face that is said to be made neutral by a partly filled plane, or with a warning of a field, did no better than predicting no change, and those with a gap of over 6 eV were about 1.2 eV off. The work and the dipole are unchecked. About a fifth of the library was added after this comparison: most of its magnets, ordered alloys and semimetals, every crystal of over 24 atoms, and those with Pr, Nd or a noble gas.", "properties": {"valence offset": {"bar": "missed, with a mean error in a change of 0.92 eV, against a bar of 0.35 and 1.76 for predicting no change", "least_change_taken_as_resolved": "0.95 eV"}, "conduction offset": {"bar": "missed, with a mean error in a change of 0.70 eV, against a bar of 0.35 and 1.42 for predicting no change", "least_change_taken_as_resolved": "0.95 eV"}}}, "known_limit": "Our DFT code often warns that a k-mesh, which is shifted off Γ, lacks the crystal's symmetry. For 107 bulk crystals with that warning, the HSE06 gaps were within 0.1 eV of VASP's. Its effect on the slabs is untested.", "warnings": ["Only those faces of CaNb₂O₄ that have small cells were tried, so it may have one of lower energy.", "Nothing tests how far the two crystals would react in time, or whether this interface could be grown. Other faces, endings or oxygen contents can give very different values."], "caution": "Some of these results are doubtful; see the notes after them.", "substrate": {"formula": "CaNb2O4", "space_group": "Pbcm", "lattice_lengths_A": [5.048, 11.88, 5.831], "face": "(010)", "cells_in_the_ending": 1, "outer_planes_before_relaxing": "Ca, O₄ at 1.6 Å, Nb₄ at 2.9 Å (the cut goes through a plane of Ca₂, and leaves it partly filled, with Ca)", "on_the_relaxed_bare_face": "each element's outermost atom lies at a depth of 0.0 Å for Ca, 1.4 Å for O and 2.7 Å for Nb", "hse06_gap_eV": 2.09, "r2scan_rvv10_gap_without_spin_orbit_coupling_eV": 1.5, "spin_orbit_coupling_included": true, "bare_ionisation_energy_eV": 2.42, "bare_electron_affinity_eV": 0.32}, "film": {"formula": "CuInO2", "space_group": "R-3m", "lattice_lengths_A": [3.299, 3.299, 17.358], "face": "(01-12)", "cells_in_the_ending": 1, "outer_planes_before_relaxing": "O, CuIn at 0.6 Å, O at 1.1 Å, O at 2.7 Å", "on_the_relaxed_bare_face": "each element's outermost atom lies at a depth of 0.0 Å for O, 0.7 Å for Cu and 0.7 Å for In", "note": "The lattice lengths are the unstrained crystal's, and the bare levels the strained film's.", "hse06_gap_eV": 1.69, "r2scan_rvv10_gap_without_spin_orbit_coupling_eV": 0.66, "spin_orbit_coupling_included": true, "bare_ionisation_energy_eV": 5.85, "bare_electron_affinity_eV": 4.17}, "fit": "3 cells of CuInO₂(01-12) on 2 of CaNb₂O₄(010), with [01-1-1] along [001], in 58.9 Å² and 220 atoms; the film is strained by +2.0% and −4.3% in the plane and +2.5% along its normal", "values": {"valence_offset_eV": -1.68, "conduction_offset_eV": -2.09, "work_of_separation_J_per_m2": 1.2, "shortest_distance_across_A": 2.25, "interface_dipole_eV": 1.75, "alignment": "staggered (type II), with the lower conduction edge in CuInO₂ and the higher valence edge in CaNb₂O₄"}, "standard_errors": {"work_of_separation_J_per_m2": 0.02, "valence_offset_eV": 0.2, "conduction_offset_eV": 0.2, "interface_dipole_eV": 0.21}, "definitions": {"valence_offset_eV": "The film's valence edge less the substrate's.", "conduction_offset_eV": "The film's conduction edge less the substrate's.", "work_of_separation_J_per_m2": "The energy to part the interface into two relaxed slabs, with the film still strained.", "shortest_distance_across_A": "The shortest distance between an atom of the substrate and one of the film.", "interface_dipole_eV": "How far joining raises the film's levels against the substrate's, from where a common vacuum level puts them.", "standard_errors": "Rough allowances for tied endings, a field in a slab, charge in r²SCAN's bands or a semimetal's gap on the k-mesh. They aren't statistical, and leave out the method's own error."}, "search": ["the learned potential PET-MAD, with D3's dispersion, relaxed 32 placings of 2 pairs of endings, and has a work of separation of 1.41 J/m² for this one", "CaNb₂O₄ ends, before relaxing and in one cell of its face, in Ca, O₄ at 1.6 Å, Nb₄ at 2.9 Å (the cut goes through a plane of Ca₂, and leaves it partly filled, with Ca)", "CuInO₂ ends, before relaxing and in one cell of its face, in O, CuIn at 0.6 Å, O at 1.1 Å, O at 2.7 Å"], "other_endings": ["in the same DFT with CaNb₂O₄ ending in Ca, O₄ at 1.7 Å, Nb₄ at 3.0 Å (the cut goes through a plane of Ca₂, and leaves it partly filled, with Ca), which ranks 0.01 J/m² behind: valence offset −1.69 eV, conduction offset −2.10 eV, dipole +1.64 eV and work of separation 1.23 J/m², with a bare ionisation energy of 2.51 eV for CaNb₂O₄ and O–Ca nearest across (its joined cell's furthest atom, of Cu, moved 0.45 Å; less sure, for charge in r²SCAN's own bands and states deep in a bare slab's gap)", "another pair of endings ties with the first, in this ranking or in the potential's alone, so its values could have come first"], "bonding": "shortest distance across 2.25 Å (O–Ca, the film's atom first); contacts within 1.17 times their covalent radii and 0.7 Å of both atoms' shortest: O–Ca 5.1 per nm² at 2.25–2.52 Å", "structure": {"cell_A": [[0.0, 5.831, 0.0], [-10.097, 0.0, 0.0], [0.0, 0.0, 64.0]], "symbols": "Ca O O O O Nb Nb Nb Nb O O O O Ca Ca O O O O Nb Nb Nb Nb O O O O Ca Ca O O O O Nb Nb Nb Nb O O O O Ca Ca O O O O Nb Nb Nb Nb O O O O Ca Ca O O O O Nb Nb Nb Nb O O O O Ca Ca O O O O Nb Nb Nb Nb O O O O Ca Ca O O O O Nb Nb Nb Nb O O O O Ca Ca O O O O Nb Nb Nb Nb O O O O Ca O Cu In O O Cu In O O Cu In O O Cu In O O Cu In O O Cu In O O Cu In O O Cu In O O Cu In O O Cu In O O Cu In O O Cu In O O Cu In O O Cu In O O Cu In O O Cu In O O Cu In O O Cu In O O Cu In O O Cu In O O Cu In O O Cu In O O Cu In O O Cu In O O Cu In O O Cu In O O Cu In O", "substrate_atoms": 112, "positions_from_the_learned_potential_A": [[-4.16, 4.37, 7.64], [-5.0, 2.9, 9.0], [-5.0, 0.01, 9.0], [-2.47, 4.37, 8.99], [-2.5, 1.45, 9.07], [-0.81, 4.37, 10.28], [-3.31, 0.01, 10.32], [-3.31, 2.9, 10.32], [-0.82, 1.46, 10.29], [-2.48, 4.37, 11.59], [-2.46, 1.46, 11.61], [-5.02, 2.92, 11.63], [-5.03, 5.82, 11.63], [-4.08, 1.46, 13.22], [-0.97, 4.37, 13.31], [-0.04, 2.89, 14.9], [-0.04, 0.03, 14.9], [-2.56, 4.37, 14.92], [-2.59, 1.46, 14.97], [-4.24, 4.37, 16.19], [-1.74, 0.0, 16.23], [-1.74, 2.92, 16.23], [-4.24, 1.46, 16.28], [-2.59, 4.37, 17.5], [-2.56, 1.46, 17.54], [-0.04, 2.94, 17.57], [-0.04, 5.8, 17.57], [-0.97, 1.46, 19.16], [-4.08, 4.37, 19.25], [-5.01, 2.89, 20.84], [-5.01, 0.03, 20.84], [-2.49, 4.37, 20.86], [-2.46, 1.46, 20.91], [-0.8, 4.37, 22.13], [-3.31, 0.0, 22.17], [-3.31, 2.92, 22.17], [-0.8, 1.46, 22.22], [-2.46, 4.37, 23.44], [-2.49, 1.46, 23.48], [-5.01, 2.94, 23.51], [-5.01, 5.8, 23.51], [-4.08, 1.46, 25.1], [-0.97, 4.37, 25.18], [-0.03, 2.91, 26.77], [-0.03, 0.01, 26.77], [-2.59, 4.38, 26.78], [-2.57, 1.46, 26.81], [-4.23, 4.39, 28.1], [-1.74, 5.83, 28.07], [-1.74, 2.93, 28.08], [-4.24, 1.47, 28.11], [-2.56, 4.38, 29.31], [-2.56, 1.46, 29.37], [-0.07, 2.9, 29.38], [-0.07, 0.0, 29.37], [-0.89, 1.38, 30.97], [-9.21, 4.37, 7.64], [-10.05, 2.9, 9.0], [-10.05, 0.01, 9.0], [-7.52, 4.37, 8.99], [-7.55, 1.45, 9.07], [-5.86, 4.37, 10.28], [-8.36, 0.01, 10.32], [-8.36, 2.9, 10.32], [-5.87, 1.46, 10.29], [-7.52, 4.37, 11.59], [-7.51, 1.46, 11.61], [-10.07, 2.92, 11.63], [-10.07, 5.82, 11.63], [-9.13, 1.46, 13.22], [-6.01, 4.37, 13.31], [-5.09, 2.89, 14.9], [-5.09, 0.03, 14.9], [-7.61, 4.37, 14.92], [-7.64, 1.46, 14.97], [-9.29, 4.37, 16.19], [-6.79, 0.0, 16.23], [-6.79, 2.92, 16.23], [-9.29, 1.46, 16.28], [-7.64, 4.37, 17.5], [-7.61, 1.46, 17.54], [-5.09, 2.94, 17.57], [-5.09, 5.8, 17.57], [-6.01, 1.46, 19.16], [-9.13, 4.37, 19.25], [-10.06, 2.89, 20.84], [-10.06, 0.03, 20.84], [-7.54, 4.37, 20.86], [-7.51, 1.46, 20.91], [-5.85, 4.37, 22.13], [-8.36, 0.0, 22.17], [-8.36, 2.92, 22.17], [-5.85, 1.46, 22.22], [-7.51, 4.37, 23.44], [-7.54, 1.46, 23.48], [-10.06, 2.94, 23.51], [-10.06, 5.8, 23.51], [-9.13, 1.46, 25.1], [-6.01, 4.37, 25.18], [-5.07, 2.91, 26.76], [-5.08, 0.02, 26.76], [-7.65, 4.38, 26.78], [-7.63, 1.46, 26.81], [-9.29, 4.37, 28.12], [-6.79, 5.83, 28.07], [-6.79, 2.93, 28.06], [-9.3, 1.46, 28.13], [-7.6, 4.38, 29.32], [-7.61, 1.47, 29.37], [-5.1, 2.94, 29.34], [-5.11, 0.02, 29.37], [-5.95, 1.52, 30.85], [-2.54, 3.54, 56.36], [-2.54, 1.86, 55.67], [-0.86, 4.58, 55.66], [-2.54, 0.13, 55.12], [-0.86, 4.3, 53.53], [-0.86, 2.62, 52.88], [-2.54, 5.55, 52.97], [-0.86, 0.92, 52.3], [-2.54, 5.01, 50.83], [-2.54, 3.32, 50.2], [-0.86, 0.41, 50.2], [-2.54, 1.64, 49.56], [-0.86, 0.03, 48.05], [-0.86, 4.18, 47.42], [-2.54, 1.26, 47.42], [-0.86, 2.49, 46.78], [-2.54, 0.89, 45.27], [-2.54, 5.03, 44.64], [-0.86, 2.12, 44.64], [-2.54, 3.35, 44.0], [-0.86, 1.74, 42.49], [-0.86, 0.06, 41.85], [-2.54, 2.97, 41.85], [-0.86, 4.21, 41.22], [-2.54, 2.6, 39.71], [-2.54, 0.91, 39.07], [-0.86, 3.83, 39.07], [-9.27, 5.06, 38.44], [-0.86, 3.33, 36.96], [-0.86, 1.63, 36.35], [-2.55, 4.53, 36.34], [-0.86, 5.76, 35.72], [-2.54, 4.04, 34.15], [-9.34, 2.31, 33.53], [-0.86, 5.34, 33.65], [-9.39, 0.66, 32.71], [-5.91, 3.54, 56.36], [-5.91, 1.86, 55.67], [-4.22, 4.58, 55.66], [-5.91, 0.13, 55.12], [-4.22, 4.3, 53.53], [-4.22, 2.62, 52.88], [-5.91, 5.55, 52.97], [-4.22, 0.92, 52.3], [-5.91, 5.01, 50.83], [-5.91, 3.32, 50.2], [-4.22, 0.41, 50.2], [-5.91, 1.64, 49.56], [-4.22, 0.03, 48.05], [-4.22, 4.18, 47.42], [-5.91, 1.26, 47.42], [-4.22, 2.49, 46.78], [-5.91, 0.89, 45.27], [-5.91, 5.03, 44.64], [-4.22, 2.12, 44.64], [-5.91, 3.35, 44.0], [-4.22, 1.74, 42.49], [-4.22, 0.06, 41.85], [-5.91, 2.97, 41.85], [-4.22, 4.21, 41.22], [-5.91, 2.6, 39.71], [-5.91, 0.91, 39.07], [-4.22, 3.83, 39.07], [-2.54, 5.06, 38.44], [-4.25, 3.35, 36.95], [-4.23, 1.66, 36.29], [-5.91, 4.6, 36.31], [-4.19, 5.8, 35.65], [-5.9, 4.11, 34.16], [-2.49, 2.31, 33.55], [-4.17, 5.39, 33.54], [-2.44, 0.66, 32.73], [-9.27, 3.54, 56.36], [-9.27, 1.86, 55.67], [-7.59, 4.58, 55.66], [-9.27, 0.13, 55.12], [-7.59, 4.3, 53.53], [-7.59, 2.62, 52.88], [-9.27, 5.55, 52.97], [-7.59, 0.92, 52.3], [-9.27, 5.01, 50.83], [-9.27, 3.32, 50.2], [-7.59, 0.41, 50.2], [-9.27, 1.64, 49.56], [-7.59, 0.03, 48.05], [-7.59, 4.18, 47.42], [-9.27, 1.26, 47.42], [-7.59, 2.49, 46.78], [-9.27, 0.89, 45.27], [-9.27, 5.03, 44.64], [-7.59, 2.12, 44.64], [-9.27, 3.35, 44.0], [-7.59, 1.74, 42.49], [-7.59, 0.06, 41.85], [-9.27, 2.97, 41.85], [-7.59, 4.21, 41.22], [-9.27, 2.6, 39.71], [-9.27, 0.91, 39.07], [-7.59, 3.83, 39.07], [-5.91, 5.06, 38.44], [-7.57, 3.34, 36.94], [-7.58, 1.66, 36.28], [-9.26, 4.54, 36.34], [-7.62, 5.8, 35.63], [-9.28, 4.03, 34.15], [-5.88, 2.34, 33.77], [-7.64, 5.37, 33.52], [-5.9, 0.7, 32.93]], "relaxed_positions_A": [[-4.16, 4.37, 7.64], [-5.0, 2.9, 9.0], [-5.0, 0.01, 9.0], [-2.47, 4.37, 8.99], [-2.5, 1.45, 9.07], [-0.81, 4.37, 10.28], [-3.31, 0.01, 10.32], [-3.31, 2.9, 10.32], [-0.82, 1.46, 10.29], [-2.48, 4.37, 11.59], [-2.46, 1.46, 11.61], [-5.02, 2.92, 11.63], [-5.03, 5.82, 11.63], [-4.08, 1.46, 13.22], [-0.97, 4.37, 13.31], [-0.04, 2.89, 14.9], [-0.04, 0.03, 14.9], [-2.56, 4.37, 14.92], [-2.59, 1.46, 14.97], [-4.24, 4.37, 16.19], [-1.74, 0.0, 16.23], [-1.74, 2.92, 16.23], [-4.24, 1.46, 16.28], [-2.59, 4.37, 17.5], [-2.56, 1.46, 17.54], [-0.04, 2.94, 17.57], [-0.04, 5.8, 17.57], [-0.97, 1.46, 19.16], [-4.08, 4.37, 19.25], [-5.01, 2.89, 20.84], [-5.01, 0.03, 20.84], [-2.49, 4.37, 20.86], [-2.46, 1.46, 20.91], [-0.8, 4.37, 22.13], [-3.31, 0.0, 22.17], [-3.31, 2.92, 22.17], [-0.8, 1.46, 22.22], [-2.46, 4.37, 23.44], [-2.49, 1.46, 23.48], [-5.01, 2.94, 23.51], [-5.01, 5.8, 23.51], [-4.08, 1.46, 25.1], [-0.97, 4.37, 25.18], [-0.04, 2.9, 26.78], [-0.03, 0.02, 26.77], [-2.57, 4.38, 26.79], [-2.59, 1.47, 26.82], [-4.24, 4.38, 28.1], [-1.75, 5.83, 28.08], [-1.74, 2.93, 28.09], [-4.24, 1.47, 28.11], [-2.57, 4.38, 29.31], [-2.55, 1.46, 29.37], [-0.07, 2.9, 29.38], [-0.07, 0.01, 29.37], [-0.89, 1.4, 30.95], [-9.21, 4.37, 7.64], [-10.05, 2.9, 9.0], [-10.05, 0.01, 9.0], [-7.52, 4.37, 8.99], [-7.55, 1.45, 9.07], [-5.86, 4.37, 10.28], [-8.36, 0.01, 10.32], [-8.36, 2.9, 10.32], [-5.87, 1.46, 10.29], [-7.52, 4.37, 11.59], [-7.51, 1.46, 11.61], [-10.07, 2.92, 11.63], [-10.07, 5.82, 11.63], [-9.13, 1.46, 13.22], [-6.01, 4.37, 13.31], [-5.09, 2.89, 14.9], [-5.09, 0.03, 14.9], [-7.61, 4.37, 14.92], [-7.64, 1.46, 14.97], [-9.29, 4.37, 16.19], [-6.79, 0.0, 16.23], [-6.79, 2.92, 16.23], [-9.29, 1.46, 16.28], [-7.64, 4.37, 17.5], [-7.61, 1.46, 17.54], [-5.09, 2.94, 17.57], [-5.09, 5.8, 17.57], [-6.01, 1.46, 19.16], [-9.13, 4.37, 19.25], [-10.06, 2.89, 20.84], [-10.06, 0.03, 20.84], [-7.54, 4.37, 20.86], [-7.51, 1.46, 20.91], [-5.85, 4.37, 22.13], [-8.36, 0.0, 22.17], [-8.36, 2.92, 22.17], [-5.85, 1.46, 22.22], [-7.51, 4.37, 23.44], [-7.54, 1.46, 23.48], [-10.06, 2.94, 23.51], [-10.06, 5.8, 23.51], [-9.13, 1.46, 25.1], [-6.01, 4.37, 25.18], [-5.08, 2.91, 26.76], [-5.08, 0.02, 26.76], [-7.63, 4.38, 26.79], [-7.65, 1.46, 26.82], [-9.29, 4.37, 28.12], [-6.79, 5.83, 28.07], [-6.79, 2.93, 28.07], [-9.3, 1.46, 28.13], [-7.61, 4.38, 29.31], [-7.6, 1.47, 29.37], [-5.11, 2.93, 29.35], [-5.12, 0.02, 29.36], [-5.94, 1.5, 30.84], [-2.54, 3.56, 56.33], [-2.54, 1.88, 55.63], [-0.86, 4.6, 55.63], [-2.54, 0.14, 55.09], [-0.86, 4.32, 53.5], [-0.86, 2.64, 52.85], [-2.54, 5.57, 52.94], [-0.86, 0.93, 52.26], [-2.54, 5.02, 50.8], [-2.54, 3.34, 50.17], [-0.86, 0.42, 50.17], [-2.54, 1.66, 49.53], [-0.86, 0.05, 48.02], [-0.86, 4.2, 47.38], [-2.54, 1.28, 47.38], [-0.86, 2.51, 46.75], [-2.54, 0.9, 45.24], [-2.54, 5.05, 44.6], [-0.86, 2.13, 44.6], [-2.54, 3.37, 43.97], [-0.86, 1.76, 42.46], [-0.86, 0.07, 41.82], [-2.54, 2.99, 41.82], [-0.86, 4.22, 41.19], [-2.54, 2.61, 39.68], [-2.54, 0.93, 39.04], [-0.86, 3.85, 39.04], [-9.27, 5.08, 38.41], [-0.86, 3.33, 36.93], [-0.86, 1.63, 36.31], [-2.55, 4.55, 36.3], [-0.86, 5.78, 35.66], [-2.55, 4.01, 34.15], [-9.33, 2.28, 33.55], [-0.86, 5.27, 33.59], [-9.38, 0.64, 32.74], [-5.91, 3.56, 56.33], [-5.91, 1.88, 55.63], [-4.23, 4.6, 55.63], [-5.91, 0.14, 55.09], [-4.23, 4.32, 53.5], [-4.22, 2.64, 52.85], [-5.91, 5.57, 52.94], [-4.22, 0.93, 52.26], [-5.91, 5.02, 50.8], [-5.91, 3.34, 50.17], [-4.23, 0.42, 50.17], [-5.91, 1.66, 49.53], [-4.23, 0.05, 48.02], [-4.23, 4.2, 47.38], [-5.91, 1.28, 47.38], [-4.23, 2.51, 46.75], [-5.91, 0.9, 45.24], [-5.91, 5.05, 44.6], [-4.23, 2.13, 44.6], [-5.91, 3.37, 43.97], [-4.23, 1.76, 42.46], [-4.23, 0.07, 41.82], [-5.91, 2.99, 41.82], [-4.23, 4.22, 41.19], [-5.91, 2.61, 39.68], [-5.91, 0.93, 39.04], [-4.23, 3.85, 39.04], [-2.54, 5.08, 38.41], [-4.24, 3.35, 36.93], [-4.23, 1.67, 36.27], [-5.91, 4.62, 36.27], [-4.19, 5.81, 35.61], [-5.91, 4.09, 34.14], [-2.5, 2.28, 33.56], [-4.18, 5.35, 33.5], [-2.44, 0.64, 32.75], [-9.27, 3.56, 56.33], [-9.27, 1.88, 55.63], [-7.59, 4.6, 55.63], [-9.27, 0.14, 55.09], [-7.59, 4.32, 53.5], [-7.59, 2.64, 52.85], [-9.27, 5.57, 52.94], [-7.59, 0.93, 52.26], [-9.27, 5.02, 50.8], [-9.27, 3.34, 50.17], [-7.59, 0.42, 50.17], [-9.27, 1.66, 49.53], [-7.59, 0.05, 48.02], [-7.59, 4.2, 47.38], [-9.27, 1.28, 47.38], [-7.59, 2.51, 46.75], [-9.27, 0.9, 45.24], [-9.27, 5.05, 44.6], [-7.59, 2.13, 44.6], [-9.27, 3.37, 43.97], [-7.59, 1.76, 42.46], [-7.59, 0.07, 41.82], [-9.27, 2.99, 41.82], [-7.59, 4.22, 41.19], [-9.27, 2.61, 39.68], [-9.27, 0.93, 39.04], [-7.59, 3.85, 39.04], [-5.91, 5.08, 38.41], [-7.57, 3.35, 36.93], [-7.59, 1.67, 36.27], [-9.27, 4.55, 36.3], [-7.62, 5.81, 35.61], [-9.27, 4.01, 34.15], [-5.9, 2.32, 33.76], [-7.64, 5.35, 33.49], [-5.91, 0.68, 32.94]], "largest_force_eV_per_A": 0.015}, "notes_on_the_results": {"warnings": ["Alone, the slab of CaNb₂O₄ has states deep in its gap, as a face that isn't fully reconstructed does. Its bare levels, the dipole and the work may therefore be far from a real surface's, and so may the line-up where the crystals hardly bond.", "In r²SCAN's narrower gaps the two crystals' bands overlap, so charge that passes between them may make the offsets too small."]}, "run_times": ["structure search with the learned potential PET-MAD and D3 (220 atoms): 452 s on 16 vCPUs (AMD EPYC).", "r²SCAN+rVV10 potentials and edges of a bulk crystal in our DFT code, 2 runs (4 to 28 atoms): 5 to 12 s each on 16 vCPUs (AMD EPYC, Intel Xeon).", "HSE06 band edges of a bulk crystal in our DFT code (28 atoms): 9 s on 60 vCPUs (AMD EPYC).", "HSE06 band edges of a bulk crystal in our DFT code (4 atoms): 9 s on 16 vCPUs (AMD EPYC).", "r²SCAN+rVV10 relaxation of a slab in our DFT code, 4 runs (112 to 220 atoms): 988 to 13,436 s each on 16 vCPUs (AMD EPYC).", "r²SCAN+rVV10 single point of a slab in our DFT code, 4 runs (112 to 220 atoms): 242 to 3,971 s each on 16 vCPUs (AMD EPYC).", "r²SCAN+rVV10 relaxation of a slab in our DFT code (108 atoms): 159 s on 16 vCPUs (AMD EPYC).", "r²SCAN+rVV10 single point of a slab in our DFT code (108 atoms): 78 s on 16 vCPUs (AMD EPYC)."]}